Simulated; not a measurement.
{"material": "P4/mcc NbTe₄(100) on P-4m2 CdZnTe₂(100) [zincblende (110)]", "family": "metals on semiconductors and insulators", "design": {"substrate": "CdZnTe2", "film": "NbTe4", "fit": 1}, "method": "One abrupt interface between two stoichiometric slabs in vacuum, at 0 K, with the film strained to the substrate. Indices are on the axes of each space group's standard setting. Each crystal was relaxed beforehand in r²SCAN+rVV10 in VASP. The learned potential PET-MAD ranked its faces and endings, and with D3 chose the arrangement, and but for magnetic metals and some other magnets set the film's thinning and inner displacements and each slab's far face, which DFT holds as they are. r²SCAN+rVV10 in our DFT code (PAW, 480 eV, dipole correction) relaxed up to 6 Å on each side of the interface, and the same atoms of each slab alone, for up to three pairs of endings. The values are those of the pair with the highest work of separation less the cost of its two cuts, which is the potential's less what the bare slabs gain in DFT. Band edges are those of the unstrained bulk crystals in HSE06, plus any spin–orbit shift from r²SCAN in VASP, lined up by the atoms' potentials in each slab's middle, and followed to the interface along any field there.", "check_against_measurements": {"summary": "The barriers were compared with published measurements on 249 pairs, whatever face was measured and with a pair's two barriers related by its measured gap, and were 0.45 eV off for electrons and 0.53 for holes (root mean square), with the largest misses on wide gaps. Their differences between two substrates under one metal beat predicting none, though for electrons only narrowly without the gaps of over 5 eV, but those between two metals on one substrate didn't: they were 0.44 eV off against 0.38, though 70% of those measured at 0.2 eV or more had the right sign. The works were compared with those of 62 pairs, mostly from liquid drops on ceramics or glass and then raised by 28% (the median by which the solid metals' calculated surface energies exceed their liquids' measured surface tensions), and were 0.76 J/m² too high on average, most of all on nitrides, SiC and diamond, and their differences were worse than predicting none (1.04 against 0.54 J/m²). The dipole is unchecked. Where two metals' barriers were calculated to differ by 0.65 eV or more, the measured difference was typically a third of that, so a ranking of metals is the calculation's, and may not hold in real contacts. The 25 electron barriers that were calculated at 0.6 eV or less, with 1.5 eV or more for holes, were 0.5 eV too low on average. About a fifth of the library was added after this comparison: most of its magnets, ordered alloys and semimetals, every crystal of over 24 atoms, and those with Pr, Nd or a noble gas. Eleven electron barriers with those metals, seven of them Cr's, were then 0.77 eV off, or 0.43 without Cr on BN, which was 2.2 eV too low. Three more were stopped unfinished.", "properties": {"electron barrier": {"bar": "missed, with an error in a change of substrate of 0.63 eV, against a bar of 0.40 and 1.31 for predicting no change", "least_change_taken_as_resolved": "0.65 eV"}, "hole barrier": {"bar": "missed, with an error in a change of substrate of 0.80 eV, against a bar of 0.40 and 1.71 for predicting no change", "least_change_taken_as_resolved": "0.8 eV"}}, "failed": {"a barrier's change between two metals on one substrate": "an error of 0.44 eV, against a bar of 0.40 and 0.38 for predicting no change", "work of separation": "an error in a change of 1.04 J/m², against a bar of 0.45 and 0.54 for predicting no change"}}, "known_limit": "Against measurements of liquid metals on crystals with a gap, this method's works of separation did worse than predicting no change. They are those of ideal, clean faces, and can be many times the measured ones, above all on diamond, SiC and nitrides.", "warnings": ["Under this face, CdZnTe₂'s ordered cell has planes with unlike shares of Cd and Zn, where a random alloy's are alike. So its bare levels and the values belong to this ordering and ending, and needn't be the alloy's.", "CdZnTe₂ is a small ordered cell, which stands for a crystal whose mixed atoms are usually disordered. Its gap and band edges may differ from a random one's by a few tenths of an eV.", "Nothing tests how far the two crystals would react in time, or whether this interface could be grown. Other faces, endings or oxygen contents can give very different values."], "substrate": {"formula": "CdZnTe2", "space_group": "P-4m2", "lattice_lengths_A": [4.431, 4.431, 6.381], "face": "(100)", "cells_in_the_ending": 1, "outer_planes_before_relaxing": "CdTe, ZnTe at 2.2 Å", "on_the_relaxed_bare_face": "each element's outermost atom lies at a depth of 0.0 Å for Te, 0.7 Å for Cd and 2.3 Å for Zn", "hse06_gap_eV": 1.53, "r2scan_rvv10_gap_without_spin_orbit_coupling_eV": 1.36, "spin_orbit_coupling_included": true, "bare_ionisation_energy_eV": 5.32, "bare_electron_affinity_eV": 3.79}, "film": {"formula": "NbTe4", "space_group": "P4/mcc", "lattice_lengths_A": [6.55, 6.55, 6.895], "face": "(100)", "cells_in_the_ending": 1, "outer_planes_before_relaxing": "Te₂, Te₂ at 1.2 Å, Nb₂ at 2.1 Å", "on_the_relaxed_bare_face": "each element's outermost atom lies at a depth of 0.0 Å for Te and 2.3 Å for Nb", "note": "The lattice lengths are the unstrained crystal's, and the bare levels the strained film's.", "bare_work_function_eV": 4.88}, "fit": "2 cells of NbTe₄(100) on 3 of CdZnTe₂(100), with [010] along [001], in 84.8 Å² and 100 atoms; the film is strained by −2.6% and −3.6% in the plane and +0.9% along its normal", "values": {"electron_barrier_eV": 1.45, "hole_barrier_eV": 0.08, "work_of_separation_J_per_m2": 0.36, "shortest_distance_across_A": 3.11, "interface_dipole_eV": -0.36}, "standard_errors": {}, "definitions": {"electron_barrier_eV": "The substrate's conduction edge less the Fermi level.", "hole_barrier_eV": "The Fermi level less the substrate's valence edge.", "work_of_separation_J_per_m2": "The energy to part the interface into two relaxed slabs, with the film still strained.", "shortest_distance_across_A": "The shortest distance between an atom of the substrate and one of the film.", "interface_dipole_eV": "How far joining raises the film's levels against the substrate's, from where a common vacuum level puts them."}, "search": ["the learned potential PET-MAD, with D3's dispersion, relaxed 32 placings of 2 pairs of endings, and has a work of separation of 0.36 J/m² for this one", "CdZnTe₂ ends, before relaxing and in one cell of its face, in CdTe, ZnTe at 2.2 Å", "NbTe₄ ends, before relaxing and in one cell of its face, in Te₂, Te₂ at 1.2 Å, Nb₂ at 2.1 Å", "CdZnTe₂'s indices are on its ordered cell's axes, and its (100) is the (110) face of its parent zincblende"], "other_endings": ["in the same DFT with CdZnTe₂ ending in ZnTe, CdTe at 2.2 Å, which ranks 0.06 J/m² behind: electron barrier 1.30 eV, hole barrier 0.23 eV, dipole −0.31 eV and work of separation 0.30 J/m², with a bare ionisation energy of 5.42 eV for CdZnTe₂ and Te–Zn nearest across (its joined cell's furthest atom, of Zn, moved 0.62 Å)"], "bonding": "shortest distance across 3.11 Å (Te–Cd, the film's atom first); contacts within 1.17 times their covalent radii and 0.7 Å of both atoms' shortest: Te–Cd 3.5 per nm² at 3.11–3.24 Å", "structure": {"cell_A": [[0.0, 6.381, 0.0], [-13.292, 0.0, 0.0], [0.0, 0.0, 48.0]], "symbols": "Zn Te Cd Te Zn Te Cd Te Zn Te Cd Te Zn Te Cd Te Zn Te Cd Te Zn Te Cd Te Zn Te Cd Te Zn Te Cd Te Zn Te Cd Te Zn Te Cd Te Zn Te Cd Te Zn Te Cd Te Zn Te Cd Te Zn Te Cd Te Zn Te Cd Te Te Te Te Te Nb Nb Te Te Te Te Te Te Te Te Nb Nb Te Te Te Te Te Te Te Te Nb Nb Te Te Te Te Te Te Te Te Nb Nb Te Te Te Te", "substrate_atoms": 60, "positions_from_the_learned_potential_A": [[-6.65, 2.78, 8.05], [-8.86, 1.64, 7.26], [-8.86, 0.09, 9.6], [-6.65, 4.72, 9.77], [-6.65, 3.19, 11.93], [-8.86, 1.73, 11.93], [-8.86, 0.0, 14.14], [-6.65, 4.65, 14.14], [-6.65, 3.19, 16.36], [-8.86, 1.73, 16.36], [-8.86, 0.0, 18.57], [-6.65, 4.65, 18.57], [-6.65, 3.19, 20.79], [-8.86, 1.73, 20.79], [-8.85, 0.02, 23.03], [-6.64, 4.66, 22.98], [-6.64, 3.24, 25.24], [-8.88, 1.79, 25.22], [-8.95, 6.08, 27.04], [-6.64, 4.62, 27.45], [-2.22, 2.78, 8.05], [-4.43, 1.64, 7.26], [-4.43, 0.09, 9.6], [-2.22, 4.72, 9.77], [-2.22, 3.19, 11.93], [-4.43, 1.73, 11.93], [-4.43, 0.0, 14.14], [-2.22, 4.65, 14.14], [-2.22, 3.19, 16.36], [-4.43, 1.73, 16.36], [-4.43, 0.0, 18.57], [-2.22, 4.65, 18.57], [-2.22, 3.19, 20.79], [-4.43, 1.73, 20.79], [-4.42, 0.02, 23.03], [-2.21, 4.66, 22.98], [-2.13, 3.22, 25.21], [-4.4, 1.79, 25.21], [-4.33, 6.08, 27.03], [-2.12, 4.49, 27.47], [-11.08, 2.78, 8.05], [-0.0, 1.64, 7.26], [-13.29, 0.09, 9.6], [-11.08, 4.72, 9.77], [-11.08, 3.19, 11.93], [0.0, 1.73, 11.93], [0.0, 0.0, 14.14], [-11.08, 4.65, 14.14], [-11.08, 3.19, 16.36], [0.0, 1.73, 16.36], [0.0, 0.0, 18.57], [-11.08, 4.65, 18.57], [-11.08, 3.19, 20.79], [0.0, 1.73, 20.79], [-13.28, 6.37, 23.01], [-11.07, 4.66, 22.98], [-11.16, 3.22, 25.21], [-13.29, 1.66, 25.24], [-13.29, 6.34, 27.53], [-11.17, 4.48, 27.48], [-6.68, 0.68, 40.74], [-3.36, 1.96, 40.74], [-6.68, 3.39, 39.65], [-3.36, 5.64, 39.65], [-1.69, 1.32, 38.49], [-5.02, 1.32, 38.49], [-6.68, 5.56, 37.59], [-3.36, 3.46, 37.59], [-6.69, 2.35, 36.35], [-3.36, 0.28, 36.34], [-6.67, 0.29, 34.29], [-3.31, 2.31, 34.24], [-6.66, 3.43, 33.05], [-3.32, 5.55, 33.01], [-1.67, 1.31, 32.04], [-5.0, 1.31, 32.13], [-6.67, 5.63, 31.03], [-3.38, 3.4, 30.97], [-6.67, 1.9, 29.87], [-3.4, 0.69, 29.86], [-0.03, 0.68, 40.74], [-10.0, 1.96, 40.74], [-0.04, 3.39, 39.65], [-10.01, 5.64, 39.65], [-8.34, 1.32, 38.49], [-11.66, 1.32, 38.49], [-0.03, 5.56, 37.59], [-10.0, 3.46, 37.59], [-0.04, 2.35, 36.35], [-10.01, 0.28, 36.34], [-0.02, 0.34, 34.22], [-10.02, 2.31, 34.25], [-0.02, 3.45, 32.94], [-10.01, 5.55, 33.02], [-8.33, 1.32, 32.14], [-11.66, 1.31, 32.04], [-0.02, 5.58, 30.97], [-9.95, 3.41, 30.98], [-0.02, 2.01, 29.75], [-9.93, 0.7, 29.86]], "relaxed_positions_A": [[-6.65, 2.78, 8.05], [-8.86, 1.64, 7.26], [-8.86, 0.09, 9.6], [-6.65, 4.72, 9.77], [-6.65, 3.19, 11.93], [-8.86, 1.73, 11.93], [-8.86, 0.0, 14.14], [-6.65, 4.65, 14.14], [-6.65, 3.19, 16.36], [-8.86, 1.73, 16.36], [-8.86, 0.0, 18.57], [-6.65, 4.65, 18.57], [-6.65, 3.19, 20.79], [-8.86, 1.73, 20.79], [-8.86, 0.02, 23.02], [-6.65, 4.66, 23.0], [-6.65, 3.23, 25.24], [-8.89, 1.78, 25.22], [-8.94, 6.03, 26.97], [-6.65, 4.59, 27.47], [-2.22, 2.78, 8.05], [-4.43, 1.64, 7.26], [-4.43, 0.09, 9.6], [-2.22, 4.72, 9.77], [-2.22, 3.19, 11.93], [-4.43, 1.73, 11.93], [-4.43, 0.0, 14.14], [-2.22, 4.65, 14.14], [-2.22, 3.19, 16.36], [-4.43, 1.73, 16.36], [-4.43, 0.0, 18.57], [-2.22, 4.65, 18.57], [-2.22, 3.19, 20.79], [-4.43, 1.73, 20.79], [-4.44, 0.02, 23.02], [-2.23, 4.66, 22.99], [-2.13, 3.22, 25.21], [-4.4, 1.78, 25.22], [-4.35, 6.04, 26.97], [-2.14, 4.47, 27.5], [-11.08, 2.78, 8.05], [-0.0, 1.64, 7.26], [-13.29, 0.09, 9.6], [-11.08, 4.72, 9.77], [-11.08, 3.19, 11.93], [0.0, 1.73, 11.93], [0.0, 0.0, 14.14], [-11.08, 4.65, 14.14], [-11.08, 3.19, 16.36], [0.0, 1.73, 16.36], [0.0, 0.0, 18.57], [-11.08, 4.65, 18.57], [-11.08, 3.19, 20.79], [0.0, 1.73, 20.79], [-13.29, 6.36, 22.98], [-11.07, 4.66, 22.99], [-11.16, 3.22, 25.21], [-13.29, 1.66, 25.22], [-13.3, 6.29, 27.41], [-11.16, 4.48, 27.5], [-6.66, 0.69, 40.93], [-3.33, 1.97, 40.93], [-6.66, 3.4, 39.84], [-3.34, 5.65, 39.84], [-1.67, 1.33, 38.68], [-5.0, 1.33, 38.68], [-6.66, 5.57, 37.78], [-3.34, 3.47, 37.78], [-6.66, 2.36, 36.54], [-3.34, 0.3, 36.54], [-6.66, 0.35, 34.4], [-3.28, 2.28, 34.34], [-6.66, 3.43, 33.2], [-3.3, 5.59, 33.11], [-1.68, 1.32, 32.07], [-5.0, 1.32, 32.23], [-6.67, 5.6, 31.19], [-3.38, 3.43, 31.1], [-6.67, 1.91, 29.94], [-3.44, 0.72, 29.88], [-0.01, 0.69, 40.93], [-9.98, 1.97, 40.93], [-0.01, 3.4, 39.84], [-9.98, 5.65, 39.84], [-8.32, 1.33, 38.68], [-11.64, 1.33, 38.68], [-0.01, 5.57, 37.78], [-9.98, 3.47, 37.78], [-0.02, 2.36, 36.54], [-9.98, 0.3, 36.54], [-0.02, 0.39, 34.29], [-10.05, 2.28, 34.34], [-0.02, 3.44, 33.01], [-10.03, 5.59, 33.12], [-8.32, 1.32, 32.24], [-11.65, 1.32, 32.07], [-0.02, 5.59, 31.03], [-9.94, 3.43, 31.1], [-0.02, 1.96, 29.74], [-9.89, 0.72, 29.88]], "largest_force_eV_per_A": 0.013}, "run_times": ["structure search with the learned potential PET-MAD and D3 (100 atoms): 184 s on 16 vCPUs (AMD EPYC).", "r²SCAN+rVV10 potentials and edges of a bulk crystal in our DFT code (4 atoms): 5 s on 16 vCPUs (AMD EPYC).", "HSE06 band edges of a bulk crystal in our DFT code (4 atoms): 8 s on 16 vCPUs (AMD EPYC).", "r²SCAN+rVV10 relaxation of a slab in our DFT code, 5 runs (40 to 100 atoms): 77 to 1,213 s each on 16 vCPUs (Intel Xeon).", "r²SCAN+rVV10 single point of a slab in our DFT code, 5 runs (40 to 100 atoms): 56 to 970 s each on 16 vCPUs (AMD EPYC, Intel Xeon)."]}